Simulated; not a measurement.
{"property": "local vibrational modes of a defect", "host": "bixbyite In₂O₃", "formula": "In2O3", "defect": "Si on a site of In paired with a vacancy of O", "symbol": "Si_In–v_O", "charge": "+3", "space_group_of_the_host": "Ia-3", "series": ["Local modes of Si on a site of In paired with another defect, in bixbyite In₂O₃", "Local modes of Si_In–v_O in bixbyite In₂O₃, by charge", "Local modes of Si_In–v_O(+3) across hosts"], "method": "Every value is calculated by DFT, and not measured, in the plane-wave PAW program VASP 6.6.1, and is in the meta-GGA r²SCAN unless it's under another method's name. The cell has 80 sites, on the lattice of r²SCAN in our DFT code, with one mean-value k-point, a cutoff of 500 eV and the PAW files In_d, O_GW_new and Si. Its charge has a uniform background, and its forces no correction for that. Each run began with a rough one in PBEsol, from neutral atoms, whose mismatch in charge can set off a BRMIX warning there. The form and spin that it starts from were the lowest at this charge in HSE06, in a search of many sites, shapes and spins in our DFT code, on an earlier build, in which this charge is stable for some Fermi levels. That leaves out states whose carrier spreads into the host's bands. Such a search misses a lower form in about 4% of cases. r²SCAN relaxed that start, and moved the light atom (Si#1) by ±0.02 Å along three axes. The other force constants began as the perfect supercell's in r²SCAN, with guessed springs for new bonds. Those that a local mode needs were then calculated, by further moves along it, until at least 95% of it lay along calculated moves. That analysis is by our own code. To compare methods, the screened hybrid HSE06 and the GGAs PBEsol and RPBE were each set to relax the defect in that cell, and to move it there along the highest of those modes, up to three (only the highest of a degenerate set), allowing for a small change in their shape. All keep that one lattice. Each method's own would change its values. There is no dispersion term, spin–orbit coupling, temperature or zero-point expansion of the lattice.", "lab_check": "For modes of heavier atoms, r²SCAN passed a check against 45 measured lines in semiconductors, with none in an oxide. It found no mode for one. Its harmonic values of the rest were 2.0% off on average and 9% at worst, and its changes between defects in one host were 8% off, with the right sign in 269 of the 270 that were over 3%. HSE06 was about 2% off, and PBEsol and RPBE 3 to 4% too low. Over both H and heavier atoms, 45 isotope shifts were 4.6% off. Most of the measured lines were read in abstracts, reviews and tables, and no mode in a gap of the host's bands was among them.", "known_error": "In 95 defects in oxides, nitrides and other crystals with wide gaps, a cell of about twice this size changed local modes by 0.5% on average and 2.6% at most, but for one that relaxed otherwise. A 2×2×2 k-mesh changed those of about 120 defects by 0.2% on average and 3% at most. Harder PAW files at 950 eV changed 115 defects' modes by 0.5% on average and 7% at most. Moving every atom changed three defects' by at most 0.2%. A mode near a band's edge can count as local in one cell and not in another, and one can be missed if it's weakly localised, above all in a gap, or if it lies mostly on a displaced neighbour. Under 1,000 cm⁻¹ HSE06's values, which come from its forces, are now and then rough. ", "definitions": "A local mode here lies outside the perfect crystal's phonon bands (over 1% above their top, or in a gap and 2.5% clear of them), and has at least 30% of its kinetic energy on the light atoms and their neighbours. The defect's other atoms may have modes of their own, which are given apart, and only where they were calculated and lie over 2% above the bands. The point group is that of the atoms within about 3 Å of the defect, to 0.05 Å. Modes that it makes degenerate are given as one, at their mean, since the cell's shape and its k-points can split them, and can lower the point group too. Wavenumbers are harmonic unless they're called anharmonic, and are for each element's commonest isotope. Whether a mode shows in infrared absorption or Raman scattering isn't calculated. A light atom's force constants and own wavenumbers are with every other atom held, along its three principal axes, and aren't lines of a spectrum. Its quartiles are those of the wavenumbers among which its kinetic energy along that axis is shared once all atoms move. Inside the host's bands these are rough, since they rest mostly on the perfect crystal's force constants, and are no sharp lines. A small v is a vacancy.", "notes": ["The perfect host's force constants were calculated with the PAW file In_d_GW in place of In_d.", "In the run with a net spin of 2 μB the energy stopped changing before the density was self-consistent, so that energy is rough.", "PBEsol has no values, as by our test it relaxed to another structure, or put the unpaired electrons elsewhere.", "RPBE has no values, as by our test it relaxed to another structure, or put the unpaired electrons elsewhere."], "structure_in_r²SCAN": {"shape": "One Si lies 0.32 Å from a 6-fold site of In, with 4 O at 1.66 to 1.69 Å. A 4-fold site of O is empty, 2.32 Å from the Si.", "point_group": "C1", "atoms_Å": {"Si#1": "0.000 0.000 0.000", "O#2": "1.054 -0.832 0.981", "O#3": "-0.866 1.148 0.837", "O#4": "-0.875 -0.924 -1.107", "O#5": "1.028 0.901 -1.000"}, "largest_force_left_eV/Å": 0.006}, "electrons_in_r²SCAN": {"net_spin_μB": 0, "least_gap_within_one_spin_at_the_k_point_eV": 2.24, "energies_of_other_net_spins_above_it_unrelaxed_eV": {"2 μB": 2.24}}, "top_of_the_host's_phonon_bands_in_r²SCAN": "628 cm⁻¹, from the force constants of a perfect cell of 160 sites. Those lack the long-range field of the longest longitudinal optical waves, which may lie higher, or in a gap. Without that field a gap among the optical bands can also close, and a mode in it then isn't listed.", "local_modes": [{"r²SCAN_wavenumber_cm⁻¹": 836, "degeneracy": 1, "lies": "33% above the host's phonon bands", "shares_of_its_kinetic_energy": {"Si#1": 0.43, "O#3": 0.35, "O#2": 0.19}, "moves_for_a_longest_of_1": {"Si#1": "0.58 -0.60 0.03", "O#2": "-0.48 0.39 -0.41", "O#3": "-0.60 0.71 0.38", "O#4": "-0.06 0.02 -0.03", "O#5": "0.00 0.04 -0.04"}, "changes_of_bonds_with_those_moves": {"Si#1–O#2": -1.43, "Si#1–O#3": 1.69}, "direction_of_Si#1's_move": "2° from a ⟨110⟩ direction", "isotopes_in_r²SCAN": [{"change": "³⁰Si in place of ²⁸Si at Si#1", "wavenumber_cm⁻¹": 825, "shift_cm⁻¹": -11.7}], "by_method_cm⁻¹": {"r²SCAN": 836, "HSE06": 854}, "methods'_range_as_%_of_their_mean": 2.1}, {"r²SCAN_wavenumber_cm⁻¹": 815, "degeneracy": 1, "lies": "30% above the host's phonon bands", "shares_of_its_kinetic_energy": {"O#2": 0.33, "Si#1": 0.33, "O#3": 0.26, "O#4": 0.04}, "moves_for_a_longest_of_1": {"Si#1": "-0.26 -0.17 -0.69", "O#2": "0.63 -0.50 0.60", "O#3": "-0.50 0.61 0.38", "O#4": "0.19 0.17 0.26", "O#5": "0.11 0.09 -0.10"}, "changes_of_bonds_with_those_moves": {"Si#1–O#2": 1.48, "Si#1–O#3": 1.21, "Si#1–O#4": -1.04}, "direction_of_Si#1's_move": "24° from a ⟨100⟩ direction", "isotopes_in_r²SCAN": [{"change": "³⁰Si in place of ²⁸Si at Si#1", "wavenumber_cm⁻¹": 807, "shift_cm⁻¹": -8.4}], "by_method_cm⁻¹": {"r²SCAN": 815, "HSE06": 825}, "methods'_range_as_%_of_their_mean": 1.2}, {"r²SCAN_wavenumber_cm⁻¹": 772, "degeneracy": 1, "lies": "23% above the host's phonon bands", "motion": "It mainly stretches O#5–Si#1.", "shares_of_its_kinetic_energy": {"O#5": 0.65, "Si#1": 0.17, "O#4": 0.1, "O#2": 0.02}, "moves_for_a_longest_of_1": {"Si#1": "-0.17 -0.10 0.33", "O#2": "0.11 -0.11 0.11", "O#3": "-0.09 0.08 0.04", "O#4": "-0.23 -0.19 -0.25", "O#5": "0.55 0.54 -0.64"}, "changes_of_bonds_with_those_moves": {"Si#1–O#4": 0.46, "Si#1–O#5": 1.35}, "isotopes_in_r²SCAN": [{"change": "³⁰Si in place of ²⁸Si at Si#1", "wavenumber_cm⁻¹": 767, "shift_cm⁻¹": -4.6}, {"change": "¹⁸O in place of ¹⁶O at O#5", "wavenumber_cm⁻¹": 748, "shift_cm⁻¹": -24.0}], "by_method_cm⁻¹": {"r²SCAN": 772, "HSE06": 781}, "methods'_range_as_%_of_their_mean": 1.1}, {"r²SCAN_wavenumber_cm⁻¹": 738, "degeneracy": 1, "lies": "18% above the host's phonon bands", "motion": "It mainly stretches O#4–Si#1.", "shares_of_its_kinetic_energy": {"O#4": 0.44, "Si#1": 0.27, "O#2": 0.1, "O#3": 0.07, "O#5": 0.04}, "moves_for_a_longest_of_1": {"Si#1": "0.38 0.44 0.04", "O#2": "0.28 -0.28 0.25", "O#3": "-0.27 0.25 0.12", "O#4": "-0.58 -0.50 -0.64", "O#5": "-0.18 -0.18 0.17"}, "changes_of_bonds_with_those_moves": {"Si#1–O#2": 0.42, "Si#1–O#3": 0.25, "Si#1–O#4": 1.47, "Si#1–O#5": -0.75}, "direction_of_Si#1's_move": "6° from a ⟨110⟩ direction", "isotopes_in_r²SCAN": [{"change": "³⁰Si in place of ²⁸Si at Si#1", "wavenumber_cm⁻¹": 731, "shift_cm⁻¹": -6.7}, {"change": "¹⁸O in place of ¹⁶O at O#4", "wavenumber_cm⁻¹": 718, "shift_cm⁻¹": -19.8}]}], "light_atoms_in_r²SCAN": [{"atom": "Si#1", "neighbours_Å": {"O#2": 1.663, "O#3": 1.663, "O#4": 1.687, "O#5": 1.694}, "principal_axes": [{"axis": "0.75 -0.59 0.31", "force_constant_eV/Å²": 40.0, "own_wavenumber_cm⁻¹": 623, "quartiles_cm⁻¹": [330, 510, 840]}, {"axis": "0.09 0.55 0.83", "force_constant_eV/Å²": 36.7, "own_wavenumber_cm⁻¹": 597, "quartiles_cm⁻¹": [330, 530, 820]}, {"axis": "0.66 0.59 -0.47", "force_constant_eV/Å²": 26.9, "own_wavenumber_cm⁻¹": 511, "quartiles_cm⁻¹": [190, 470, 740]}]}], "bonds_by_method_Å": {"mean from Si#1 to O#2, O#3, O#4 and O#5": {"r²SCAN": 1.677, "HSE06": 1.673}}, "host_crystal": {"primitive_cell_Å": ["5.0785 5.0785 5.0785", "5.0785 -5.0785 -5.0785", "-5.0785 5.0785 -5.0785"], "supercell_matrices": {"80 sites": [[1, 0, 1], [0, 1, 1], [-1, -1, 0]]}}, "run_times": ["r²SCAN relaxation, force constants and local modes, in VASP, in the small cell (79 atoms): 3,402 s on 16 vCPUs (AMD EPYC).", "HSE06 relaxation and displacements, in VASP, in the small cell (79 atoms): 5,322 s on 32 vCPUs (AMD EPYC).", "PBEsol relaxation and displacements, in VASP, in the small cell (79 atoms): 1,157 s on 16 vCPUs (AMD EPYC).", "RPBE relaxation and displacements, in VASP, in the small cell (79 atoms): 1,129 s on 16 vCPUs (AMD EPYC).", "r²SCAN single point at another spin, in VASP, in the small cell (79 atoms): 218 s on 16 vCPUs (AMD EPYC)."]}